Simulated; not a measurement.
{"material": "P6₃/mmc AgCoO₂(0001) on Pbca HfO₂(011)", "family": "junctions of semiconductors and insulators", "design": {"substrate": "HfO2 Pbca", "film": "AgCoO2", "fit": 1}, "method": "One abrupt interface between two stoichiometric slabs in vacuum, at 0 K, with the film strained to the substrate. Indices are on the axes of each space group's standard setting. Each crystal was relaxed beforehand in r²SCAN+rVV10 in VASP. The learned potential PET-MAD ranked its faces and endings, and with D3 chose the arrangement, and but for magnetic metals and some other magnets set the film's thinning and inner displacements and each slab's far face, which DFT holds as they are. r²SCAN+rVV10 in our DFT code (PAW, 480 eV, dipole correction) relaxed up to 6 Å on each side of the interface, and the same atoms of each slab alone, for up to three pairs of endings. The values are those of the pair with the highest work of separation less the cost of its two cuts, which is the potential's less what the bare slabs gain in DFT. That pair's bare film is then compared, by its shape, with a table, made once beforehand, of the substrates that this library's calculations relaxed for the same cut of its face. Here the most like of them lies clearly above the lowest in a cell that tiles this one, of those with no more paired anions. So the film is also started from that lowest slab, strained to fit, and relaxed and run in the same way as the search's. It ends 0.08 J/m² lower, so the work of separation, the film's bare levels and the dipole are that film's. The field that carries the film's band edges to the interface in the joined cell is still fitted with the search's own film. Band edges are those of the unstrained bulk crystals in HSE06, plus any spin–orbit shift, lined up by the atoms' potentials in each slab's middle, and followed to the interface along any field there. The spin–orbit shifts of HfO₂ and AgCoO₂ are from r²SCAN in VASP.", "check_against_measurements": {"summary": "The valence offsets were compared with published measurements on 103 pairs, whatever face was measured, and the conduction offsets on 40, many of them derived from measured gaps. They were 0.91 and 0.93 eV off (root mean square). Half of the valence offsets were within 0.38 eV, but 19 missed by over 1 eV, and the worst by 3.9 eV. Sorted afterwards, those with a face that is said to be made neutral by a partly filled plane, or with a warning of a field, did no better than predicting no change, and those with a gap of over 6 eV were about 1.2 eV off. The work and the dipole are unchecked. About a fifth of the library was added after this comparison: most of its magnets, ordered alloys and semimetals, every crystal of over 24 atoms, and those with Pr, Nd or a noble gas.", "properties": {"valence offset": {"bar": "missed, with a mean error in a change of 0.92 eV, against a bar of 0.35 and 1.76 for predicting no change", "least_change_taken_as_resolved": "0.95 eV"}, "conduction offset": {"bar": "missed, with a mean error in a change of 0.70 eV, against a bar of 0.35 and 1.42 for predicting no change", "least_change_taken_as_resolved": "0.95 eV"}}}, "warnings": ["Nothing tests how far the two crystals would react in time, or whether this interface could be grown. Other faces, endings or oxygen contents can give very different values."], "caution": "Some of these results are doubtful; see the notes after them.", "substrate": {"formula": "HfO2", "space_group": "Pbca", "lattice_lengths_A": [5.037, 9.968, 5.214], "face": "(011)", "cells_in_the_ending": 1, "outer_planes_before_relaxing": "HfO, HfO₂ at 0.4 Å, O₃ at 0.8 Å, HfO at 1.2 Å", "on_the_relaxed_bare_face": "each element's outermost atom lies at a depth of 0.0 Å for O and 0.7 Å for Hf", "hse06_gap_eV": 5.99, "r2scan_rvv10_gap_without_spin_orbit_coupling_eV": 4.88, "spin_orbit_coupling_included": true, "bare_ionisation_energy_eV": 7.65, "bare_electron_affinity_eV": 1.66}, "film": {"formula": "AgCoO2", "space_group": "P6_3/mmc", "lattice_lengths_A": [2.853, 2.853, 12.242], "face": "(0001)", "cells_in_the_ending": 2, "outer_planes_before_relaxing": "Ag, O₂ at 2.1 Å", "on_the_relaxed_bare_face": "each element's outermost atom lies at a depth of 0.0 Å for Ag, 1.9 Å for O and 2.8 Å for Co", "note": "The lattice lengths are the unstrained crystal's, and the bare levels the strained film's.", "hse06_gap_eV": 2.75, "r2scan_rvv10_gap_without_spin_orbit_coupling_eV": 1.12, "spin_orbit_coupling_included": true, "bare_ionisation_energy_eV": 6.13, "bare_electron_affinity_eV": 3.38}, "fit": "8 cells of AgCoO₂(0001) on 1 of HfO₂(011), with [1-100] along [100], in 56.7 Å² and 224 atoms; the film is strained by +1.9% and −1.4% in the plane and +0.2% along its normal", "values": {"valence_offset_eV": 3.11, "conduction_offset_eV": -0.13, "work_of_separation_J_per_m2": 1.08, "shortest_distance_across_A": 2.09, "interface_dipole_eV": 1.59, "alignment": "between types I and II, as the two conduction edges are nearly level"}, "standard_errors": {}, "definitions": {"valence_offset_eV": "The film's valence edge less the substrate's.", "conduction_offset_eV": "The film's conduction edge less the substrate's.", "work_of_separation_J_per_m2": "The energy to part the interface into two relaxed slabs, with the film still strained.", "shortest_distance_across_A": "The shortest distance between an atom of the substrate and one of the film.", "interface_dipole_eV": "How far joining raises the film's levels against the substrate's, from where a common vacuum level puts them."}, "search": ["the learned potential PET-MAD, with D3's dispersion, relaxed 32 placings, and has a work of separation of 1.33 J/m² for this one, against its own bare slabs", "HfO₂ ends, before relaxing and in one cell of its face, in HfO, HfO₂ at 0.4 Å, O₃ at 0.8 Å, HfO at 1.2 Å", "AgCoO₂(0001) is made neutral by a partly filled outer plane, and ends, before relaxing and in 2 cells of its face, in Ag, O₂ at 2.1 Å"], "other_endings": [], "bonding": "shortest distance across 2.09 Å (Ag–O, the film's atom first); contacts within 1.17 times their covalent radii and 0.7 Å of both atoms' shortest: Ag–O 5.3 per nm² at 2.09–2.27 Å, Ag–Hf 3.5 per nm² at 2.78–3.06 Å", "structure": {"cell_A": [[5.037, 0.0, 0.0], [0.0, 11.249, 0.0], [0.0, 0.0, 57.6]], "symbols": "Hf O Hf O O O O O O Hf O Hf Hf O Hf O O O O O O Hf O Hf Hf O Hf O O O O O O Hf O Hf Hf O Hf O O O O O O Hf O Hf Hf O Hf O O O O O O Hf O Hf Hf O Hf O O O O O O Hf O Hf Hf O Hf O O O O O O Hf O Hf Hf O Hf O O O O O O Hf O Hf Ag O O Co Co O O Ag Ag O O Co Co O O Ag Ag O O Co Co O O Ag Ag O O Co Co O O Ag Ag O O Co Co O O Ag Ag O O Co Co O O Ag Ag O O Co Co O O Ag Ag O O Co Co O O Ag Ag O O Co Co O O Ag Ag O O Co Co O O Ag Ag O O Co Co O O Ag Ag O O Co Co O O Ag Ag O O Co Co O O Ag Ag O O Co Co O O Ag Ag O O Co Co O O Ag Ag O O Co Co O O Ag", "substrate_atoms": 96, "positions_from_the_learned_potential_A": [[4.28, 10.66, 7.83], [0.53, 0.67, 7.04], [1.38, 4.96, 7.74], [2.39, 6.56, 7.18], [2.56, 3.29, 7.82], [0.1, 3.3, 7.94], [2.68, 9.3, 8.12], [0.12, 8.84, 7.97], [4.64, 5.66, 8.38], [3.68, 7.47, 8.43], [3.07, 0.69, 8.75], [1.3, 1.78, 8.52], [3.85, 3.84, 9.42], [2.06, 5.07, 9.58], [1.35, 9.25, 9.72], [0.37, 11.08, 9.52], [0.03, 7.66, 10.19], [2.56, 7.58, 10.2], [0.06, 2.3, 10.28], [2.56, 2.43, 10.46], [3.1, 10.03, 10.71], [3.75, 0.72, 10.77], [4.47, 5.0, 11.05], [1.21, 6.14, 11.12], [3.83, 8.39, 11.8], [0.64, 9.46, 11.79], [1.23, 2.57, 12.12], [1.88, 4.49, 12.23], [2.51, 0.84, 12.43], [5.02, 0.79, 12.54], [2.51, 6.88, 12.65], [5.02, 6.82, 12.76], [4.37, 3.17, 12.98], [3.75, 5.11, 13.06], [3.18, 9.52, 13.36], [1.29, 10.56, 13.38], [3.75, 1.52, 14.12], [1.86, 2.56, 14.14], [1.29, 6.97, 14.45], [0.66, 8.91, 14.52], [0.01, 5.26, 14.74], [2.53, 5.2, 14.85], [0.01, 0.05, 14.96], [2.53, 11.24, 15.07], [3.18, 7.59, 15.29], [3.81, 9.52, 15.37], [4.37, 2.69, 15.67], [1.23, 3.73, 15.69], [3.81, 5.94, 16.43], [0.66, 6.98, 16.45], [1.23, 0.14, 16.76], [1.86, 2.08, 16.83], [2.51, 9.67, 17.05], [5.02, 9.62, 17.16], [2.51, 4.47, 17.27], [5.02, 4.41, 17.38], [4.37, 0.75, 17.6], [3.75, 2.69, 17.68], [3.18, 7.11, 17.98], [1.29, 8.15, 18.0], [3.75, 10.35, 18.74], [1.86, 0.14, 18.76], [1.29, 4.56, 19.07], [0.66, 6.49, 19.14], [0.01, 2.84, 19.36], [2.53, 2.78, 19.47], [0.01, 8.88, 19.58], [2.55, 8.82, 19.71], [3.15, 5.18, 19.93], [3.81, 7.1, 19.96], [4.41, 0.2, 20.36], [1.21, 1.28, 20.29], [3.81, 3.53, 21.0], [0.59, 4.63, 21.1], [1.27, 8.97, 21.34], [1.94, 10.9, 21.44], [2.5, 7.25, 21.7], [5.0, 7.34, 21.8], [2.48, 2.08, 21.91], [5.01, 2.01, 21.96], [4.64, 9.78, 22.63], [3.71, 0.37, 22.38], [3.07, 4.64, 22.59], [1.23, 5.81, 22.64], [3.74, 7.92, 23.48], [1.92, 8.96, 23.39], [1.3, 2.15, 23.61], [0.51, 4.03, 23.82], [4.92, 0.75, 24.16], [2.36, 0.36, 24.02], [4.97, 6.42, 24.12], [2.5, 6.38, 24.32], [2.87, 2.96, 24.75], [3.76, 4.74, 24.44], [4.36, 9.01, 25.1], [0.8, 10.22, 24.46], [3.62, 2.35, 50.56], [3.59, 2.34, 48.42], [1.07, 0.94, 48.44], [4.46, 0.94, 47.51], [1.9, 2.34, 47.52], [0.26, 2.34, 46.56], [2.77, 0.94, 46.56], [0.26, 2.34, 44.47], [2.77, 0.94, 44.47], [0.26, 2.35, 42.36], [2.78, 0.94, 42.36], [4.45, 0.94, 41.4], [1.93, 2.35, 41.4], [3.6, 2.35, 40.44], [1.08, 0.94, 40.44], [3.6, 2.35, 38.33], [1.08, 0.94, 38.33], [3.59, 2.35, 36.23], [1.08, 0.94, 36.23], [4.45, 0.94, 35.27], [1.93, 2.35, 35.27], [0.26, 2.34, 34.31], [2.78, 0.94, 34.31], [0.26, 2.34, 32.2], [2.77, 0.94, 32.2], [0.23, 2.34, 30.11], [2.79, 0.94, 30.11], [4.45, 0.94, 29.14], [1.92, 2.34, 29.2], [3.56, 2.34, 28.21], [1.11, 0.94, 28.2], [2.74, 0.77, 26.37], [3.62, 5.16, 50.56], [3.59, 5.16, 48.42], [1.07, 3.75, 48.44], [4.46, 3.75, 47.51], [1.9, 5.16, 47.52], [0.26, 5.16, 46.56], [2.77, 3.75, 46.56], [0.26, 5.16, 44.47], [2.77, 3.75, 44.47], [0.26, 5.16, 42.36], [2.78, 3.75, 42.36], [4.45, 3.75, 41.4], [1.93, 5.16, 41.4], [3.6, 5.16, 40.44], [1.08, 3.75, 40.44], [3.6, 5.16, 38.33], [1.08, 3.75, 38.33], [3.59, 5.16, 36.23], [1.08, 3.75, 36.23], [4.45, 3.75, 35.27], [1.93, 5.16, 35.27], [0.26, 5.16, 34.31], [2.78, 3.75, 34.31], [0.26, 5.16, 32.2], [2.77, 3.75, 32.2], [0.23, 5.17, 30.11], [2.77, 3.76, 30.12], [4.4, 3.76, 29.15], [1.92, 5.16, 29.19], [3.56, 5.14, 28.19], [1.05, 3.77, 28.28], [1.88, 3.55, 26.47], [3.62, 7.98, 50.56], [3.59, 7.97, 48.42], [1.07, 6.56, 48.44], [4.46, 6.56, 47.51], [1.9, 7.97, 47.52], [0.26, 7.97, 46.56], [2.77, 6.56, 46.56], [0.26, 7.97, 44.47], [2.77, 6.56, 44.47], [0.26, 7.97, 42.36], [2.78, 6.56, 42.36], [4.45, 6.56, 41.4], [1.93, 7.97, 41.4], [3.6, 7.97, 40.44], [1.08, 6.57, 40.44], [3.6, 7.97, 38.33], [1.08, 6.57, 38.33], [3.59, 7.97, 36.23], [1.08, 6.56, 36.23], [4.45, 6.56, 35.27], [1.93, 7.97, 35.27], [0.26, 7.97, 34.31], [2.78, 6.56, 34.31], [0.26, 7.97, 32.2], [2.77, 6.56, 32.2], [0.24, 7.98, 30.09], [2.78, 6.56, 30.11], [4.42, 6.56, 29.13], [1.93, 7.97, 29.18], [3.57, 7.97, 28.21], [1.07, 6.57, 28.24], [1.57, 6.52, 26.24], [3.62, 10.79, 50.56], [3.59, 10.78, 48.42], [1.07, 9.38, 48.44], [4.46, 9.37, 47.51], [1.9, 10.78, 47.52], [0.26, 10.78, 46.56], [2.77, 9.38, 46.56], [0.26, 10.78, 44.47], [2.77, 9.37, 44.47], [0.26, 10.78, 42.36], [2.78, 9.38, 42.36], [4.45, 9.38, 41.4], [1.93, 10.78, 41.4], [3.6, 10.78, 40.44], [1.08, 9.38, 40.44], [3.6, 10.78, 38.33], [1.08, 9.38, 38.33], [3.59, 10.78, 36.23], [1.08, 9.38, 36.23], [4.45, 9.38, 35.27], [1.93, 10.78, 35.27], [0.26, 10.78, 34.31], [2.78, 9.38, 34.31], [0.26, 10.78, 32.2], [2.77, 9.37, 32.2], [0.26, 10.78, 30.09], [2.8, 9.38, 30.11], [4.44, 9.37, 29.13], [1.93, 10.79, 29.17], [3.57, 10.8, 28.19], [1.13, 9.38, 28.19], [2.58, 9.19, 26.49]], "relaxed_positions_A": [[4.28, 10.66, 7.83], [0.53, 0.67, 7.04], [1.38, 4.96, 7.74], [2.39, 6.56, 7.18], [2.56, 3.29, 7.82], [0.1, 3.3, 7.94], [2.68, 9.3, 8.12], [0.12, 8.84, 7.97], [4.64, 5.66, 8.38], [3.68, 7.47, 8.43], [3.07, 0.69, 8.75], [1.3, 1.78, 8.52], [3.85, 3.84, 9.42], [2.06, 5.07, 9.58], [1.35, 9.25, 9.72], [0.37, 11.08, 9.52], [0.03, 7.66, 10.19], [2.56, 7.58, 10.2], [0.06, 2.3, 10.28], [2.56, 2.43, 10.46], [3.1, 10.03, 10.71], [3.75, 0.72, 10.77], [4.47, 5.0, 11.05], [1.21, 6.14, 11.12], [3.83, 8.39, 11.8], [0.64, 9.46, 11.79], [1.23, 2.57, 12.12], [1.88, 4.49, 12.23], [2.51, 0.84, 12.43], [5.02, 0.79, 12.54], [2.51, 6.88, 12.65], [5.02, 6.82, 12.76], [4.37, 3.17, 12.98], [3.75, 5.11, 13.06], [3.18, 9.52, 13.36], [1.29, 10.56, 13.38], [3.75, 1.52, 14.12], [1.86, 2.56, 14.14], [1.29, 6.97, 14.45], [0.66, 8.91, 14.52], [0.01, 5.26, 14.74], [2.53, 5.2, 14.85], [0.01, 0.05, 14.96], [2.53, 11.24, 15.07], [3.18, 7.59, 15.29], [3.81, 9.52, 15.37], [4.37, 2.69, 15.67], [1.23, 3.73, 15.69], [3.81, 5.94, 16.43], [0.66, 6.98, 16.45], [1.23, 0.14, 16.76], [1.86, 2.08, 16.83], [2.51, 9.67, 17.05], [5.02, 9.62, 17.16], [2.51, 4.47, 17.27], [5.02, 4.41, 17.38], [4.37, 0.75, 17.6], [3.75, 2.69, 17.68], [3.18, 7.11, 17.98], [1.29, 8.15, 18.0], [3.75, 10.35, 18.74], [1.86, 0.14, 18.76], [1.29, 4.56, 19.07], [0.66, 6.49, 19.14], [0.01, 2.84, 19.36], [2.53, 2.78, 19.47], [0.01, 8.88, 19.58], [2.54, 8.82, 19.69], [3.17, 5.18, 19.91], [3.8, 7.11, 20.0], [4.38, 0.24, 20.31], [1.22, 1.28, 20.31], [3.81, 3.53, 21.03], [0.62, 4.6, 21.08], [1.24, 8.97, 21.37], [1.9, 10.9, 21.43], [2.5, 7.28, 21.69], [5.01, 7.28, 21.77], [2.49, 2.08, 21.91], [5.02, 2.0, 21.97], [4.52, 9.7, 22.45], [3.73, 0.34, 22.4], [3.12, 4.67, 22.58], [1.25, 5.79, 22.65], [3.75, 7.94, 23.47], [1.84, 8.95, 23.42], [1.31, 2.12, 23.64], [0.52, 4.03, 23.77], [4.96, 0.67, 24.14], [2.39, 0.34, 23.98], [4.99, 6.44, 24.12], [2.51, 6.37, 24.3], [2.9, 2.98, 24.67], [3.8, 4.76, 24.48], [4.35, 9.07, 25.03], [0.91, 10.22, 24.63], [3.63, 2.3, 50.56], [3.61, 2.29, 48.42], [1.08, 0.89, 48.44], [4.47, 0.89, 47.51], [1.92, 2.29, 47.52], [0.27, 2.29, 46.56], [2.79, 0.89, 46.56], [0.27, 2.29, 44.47], [2.79, 0.89, 44.47], [0.28, 2.3, 42.36], [2.79, 0.89, 42.36], [4.46, 0.89, 41.4], [1.94, 2.3, 41.4], [3.61, 2.3, 40.44], [1.09, 0.89, 40.44], [3.61, 2.3, 38.33], [1.1, 0.89, 38.33], [3.61, 2.3, 36.23], [1.09, 0.89, 36.23], [4.46, 0.89, 35.27], [1.94, 2.3, 35.27], [0.27, 2.29, 34.31], [2.79, 0.89, 34.31], [0.27, 2.29, 32.2], [2.79, 0.89, 32.2], [0.25, 2.27, 30.09], [2.81, 0.87, 30.1], [4.46, 0.88, 29.11], [1.94, 2.27, 29.17], [3.57, 2.27, 28.16], [1.13, 0.87, 28.18], [2.65, 0.74, 26.41], [3.63, 5.11, 50.56], [3.61, 5.11, 48.42], [1.08, 3.7, 48.44], [4.47, 3.7, 47.51], [1.92, 5.11, 47.52], [0.27, 5.11, 46.56], [2.79, 3.7, 46.56], [0.27, 5.11, 44.47], [2.79, 3.7, 44.47], [0.28, 5.11, 42.36], [2.79, 3.7, 42.36], [4.46, 3.7, 41.4], [1.94, 5.11, 41.4], [3.61, 5.11, 40.44], [1.09, 3.7, 40.44], [3.61, 5.11, 38.33], [1.1, 3.7, 38.33], [3.61, 5.11, 36.23], [1.09, 3.7, 36.23], [4.46, 3.7, 35.27], [1.94, 5.11, 35.27], [0.27, 5.11, 34.31], [2.79, 3.7, 34.31], [0.27, 5.11, 32.2], [2.79, 3.7, 32.2], [0.24, 5.1, 30.1], [2.78, 3.69, 30.1], [4.42, 3.69, 29.13], [1.93, 5.1, 29.17], [3.58, 5.08, 28.16], [1.06, 3.69, 28.25], [1.89, 3.49, 26.43], [3.63, 7.93, 50.56], [3.61, 7.92, 48.42], [1.08, 6.51, 48.44], [4.47, 6.51, 47.51], [1.92, 7.92, 47.52], [0.27, 7.92, 46.56], [2.79, 6.51, 46.56], [0.27, 7.92, 44.47], [2.79, 6.51, 44.47], [0.28, 7.92, 42.36], [2.79, 6.51, 42.36], [4.46, 6.51, 41.4], [1.94, 7.92, 41.4], [3.61, 7.92, 40.44], [1.09, 6.52, 40.44], [3.61, 7.92, 38.33], [1.1, 6.52, 38.33], [3.61, 7.92, 36.23], [1.09, 6.51, 36.23], [4.46, 6.51, 35.27], [1.94, 7.92, 35.27], [0.27, 7.92, 34.31], [2.79, 6.51, 34.31], [0.27, 7.92, 32.2], [2.79, 6.51, 32.2], [0.26, 7.91, 30.08], [2.79, 6.5, 30.1], [4.43, 6.49, 29.11], [1.95, 7.9, 29.16], [3.59, 7.9, 28.17], [1.09, 6.5, 28.22], [1.57, 6.49, 26.24], [3.63, 10.74, 50.56], [3.61, 10.73, 48.42], [1.08, 9.33, 48.44], [4.47, 9.32, 47.51], [1.92, 10.73, 47.52], [0.27, 10.73, 46.56], [2.79, 9.33, 46.56], [0.27, 10.73, 44.47], [2.79, 9.32, 44.47], [0.28, 10.73, 42.36], [2.79, 9.33, 42.36], [4.46, 9.33, 41.4], [1.94, 10.73, 41.4], [3.61, 10.73, 40.44], [1.09, 9.33, 40.44], [3.61, 10.73, 38.33], [1.1, 9.33, 38.33], [3.61, 10.73, 36.23], [1.09, 9.33, 36.23], [4.46, 9.33, 35.27], [1.94, 10.73, 35.27], [0.27, 10.73, 34.31], [2.79, 9.33, 34.31], [0.27, 10.73, 32.2], [2.79, 9.32, 32.2], [0.28, 10.71, 30.08], [2.83, 9.31, 30.1], [4.47, 9.31, 29.11], [1.95, 10.72, 29.16], [3.59, 10.73, 28.17], [1.16, 9.32, 28.17], [2.65, 9.15, 26.52]], "largest_force_eV_per_A": 0.044}, "notes_on_the_results": {"warnings": ["Alone, the slab of AgCoO₂ has states deep in its gap, as a face that isn't fully reconstructed does. Its bare levels, the dipole and the work may therefore be far from a real surface's, and so may the line-up where the crystals hardly bond.", "The joined cell has rearranged, moving an atom of Ag in AgCoO₂ by 1.6 Å, and another search could end elsewhere.", "Alone, the slab of AgCoO₂ has rearranged, moving an atom of Ag by 3.3 Å. Its bare levels are that slab's, and the work is measured against it.", "The joined cell is the search's own, and wasn't started again from the lower bare film, so it may not be the lowest. A lower one would have a higher work, and could have another line-up and dipole.", "The comparison with measurements had each search's own bare slabs and joined cell, so it doesn't test a work that is found this way."]}, "run_times": ["structure search with the learned potential PET-MAD and D3 (224 atoms): 664 s on 16 vCPUs (AMD EPYC).", "r²SCAN+rVV10 potentials and edges of a bulk crystal in our DFT code, 2 runs (8 to 24 atoms): 4 to 12 s each on 16 vCPUs (AMD EPYC, Intel Xeon).", "HSE06 band edges of a bulk crystal in our DFT code (24 atoms): 25 s on 60 vCPUs (AMD EPYC).", "HSE06 band edges of a bulk crystal in our DFT code (8 atoms): 9 s on 16 vCPUs (AMD EPYC).", "r²SCAN+rVV10 relaxation of a slab in our DFT code, 3 runs (96 to 224 atoms): 80 to 3,104 s each on 16 vCPUs (AMD EPYC, Intel Xeon).", "r²SCAN+rVV10 single point of a slab in our DFT code, 3 runs (96 to 224 atoms): 54 to 373 s each on 16 vCPUs (AMD EPYC, Intel Xeon).", "r²SCAN+rVV10 relaxation of the film that starts from the table's slab in our DFT code (128 atoms): 309 s on 16 vCPUs (Intel Xeon).", "r²SCAN+rVV10 single point of the film that starts from the table's slab in our DFT code (128 atoms): 144 s on 16 vCPUs (Intel Xeon).", "HSE06 band edges of HfO₂, at listed points and over the zone, in our DFT code (24 atoms): 34 s on 16 vCPUs (AMD EPYC).", "HSE06 band edges of AgCoO₂, at listed points and over the zone, in our DFT code (8 atoms): 13 s on 16 vCPUs (Intel Xeon)."]}